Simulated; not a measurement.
{"material": "Pmmn Cu₃Ge(100) on R3m InSe(0001)", "family": "metals on semiconductors and insulators", "design": {"substrate": "InSe R3m", "film": "Cu3Ge", "fit": 1}, "method": "One abrupt interface between two stoichiometric slabs in vacuum, at 0 K, with the film strained to the substrate. Indices are on the axes of each space group's standard setting. Each crystal was relaxed beforehand in r²SCAN+rVV10 in VASP. The learned potential PET-MAD ranked its faces and endings, and with D3 chose the arrangement, and but for magnetic metals and some other magnets set the film's thinning and inner displacements and each slab's far face, which DFT holds as they are. r²SCAN+rVV10 in our DFT code (PAW, 480 eV, dipole correction) relaxed up to 6 Å on each side of the interface, and the same atoms of each slab alone, for up to three pairs of endings. The values are those of the pair with the highest work of separation less the cost of its two cuts, which is the potential's less what the bare slabs gain in DFT. Band edges are those of the unstrained bulk crystals in HSE06, plus any spin–orbit shift from r²SCAN in VASP, lined up by the atoms' potentials in each slab's middle, and followed to the interface along any field there.", "check_against_measurements": {"summary": "The barriers were compared with published measurements on 249 pairs, whatever face was measured and with a pair's two barriers related by its measured gap, and were 0.45 eV off for electrons and 0.53 for holes (root mean square), with the largest misses on wide gaps. Their differences between two substrates under one metal beat predicting none, though for electrons only narrowly without the gaps of over 5 eV, but those between two metals on one substrate didn't: they were 0.44 eV off against 0.38, though 70% of those measured at 0.2 eV or more had the right sign. The works were compared with those of 62 pairs, mostly from liquid drops on ceramics or glass and then raised by 28% (the median by which the solid metals' calculated surface energies exceed their liquids' measured surface tensions), and were 0.76 J/m² too high on average, most of all on nitrides, SiC and diamond, and their differences were worse than predicting none (1.04 against 0.54 J/m²). The dipole is unchecked. Where two metals' barriers were calculated to differ by 0.65 eV or more, the measured difference was typically a third of that, so a ranking of metals is the calculation's, and may not hold in real contacts. The 25 electron barriers that were calculated at 0.6 eV or less, with 1.5 eV or more for holes, were 0.5 eV too low on average. About a fifth of the library was added after this comparison: most of its magnets, ordered alloys and semimetals, every crystal of over 24 atoms, and those with Pr, Nd or a noble gas. Eleven electron barriers with those metals, seven of them Cr's, were then 0.77 eV off, or 0.43 without Cr on BN, which was 2.2 eV too low. Three more were stopped unfinished.", "properties": {"electron barrier": {"bar": "missed, with an error in a change of substrate of 0.63 eV, against a bar of 0.40 and 1.31 for predicting no change", "least_change_taken_as_resolved": "0.65 eV"}, "hole barrier": {"bar": "missed, with an error in a change of substrate of 0.80 eV, against a bar of 0.40 and 1.71 for predicting no change", "least_change_taken_as_resolved": "0.8 eV"}}, "failed": {"a barrier's change between two metals on one substrate": "an error of 0.44 eV, against a bar of 0.40 and 0.38 for predicting no change", "work of separation": "an error in a change of 1.04 J/m², against a bar of 0.45 and 0.54 for predicting no change"}}, "known_limit": "Against measurements of liquid metals on crystals with a gap, this method's works of separation did worse than predicting no change. They are those of ideal, clean faces, and can be many times the measured ones, above all on diamond, SiC and nitrides. Our DFT code often warns that a k-mesh, which is shifted off Γ, lacks the crystal's symmetry. For 107 bulk crystals with that warning, the HSE06 gaps were within 0.1 eV of VASP's. Its effect on the slabs is untested.", "warnings": ["Nothing tests how far the two crystals would react in time, or whether this interface could be grown. Other faces, endings or oxygen contents can give very different values."], "caution": "Some of these results are doubtful; see the notes after them.", "substrate": {"formula": "InSe", "space_group": "R3m", "lattice_lengths_A": [4.022, 4.022, 25.297], "face": "(0001)", "cells_in_the_ending": 1, "outer_planes_before_relaxing": "Se, In at 1.3 Å", "on_the_relaxed_bare_face": "each element's outermost atom lies at a depth of 0.0 Å for Se and 1.3 Å for In", "hse06_gap_eV": 1.12, "r2scan_rvv10_gap_without_spin_orbit_coupling_eV": 0.8, "spin_orbit_coupling_included": true, "bare_ionisation_energy_eV": 5.68, "bare_electron_affinity_eV": 4.55}, "film": {"formula": "Cu3Ge", "space_group": "Pmmn", "lattice_lengths_A": [4.158, 5.218, 4.519], "face": "(100)", "cells_in_the_ending": 1, "outer_planes_before_relaxing": "Cu₃Ge, Cu₃Ge at 2.1 Å", "on_the_relaxed_bare_face": "each element's outermost atom lies at a depth of 0.0 Å for Ge and 0.2 Å for Cu", "note": "The lattice lengths are the unstrained crystal's, and the bare levels the strained film's.", "bare_work_function_eV": 4.88}, "fit": "4 cells of Cu₃Ge(100) on 7 of InSe(0001), with [01-2] along [41-50], in 98.1 Å² and 180 atoms; the film is strained by +2.0% and +2.0% in the plane and −1.6% along its normal", "values": {"electron_barrier_eV": -0.05, "hole_barrier_eV": 1.18, "work_of_separation_J_per_m2": 0.41, "shortest_distance_across_A": 2.57, "interface_dipole_eV": 0.37}, "standard_errors": {"electron_barrier_eV": 0.2, "hole_barrier_eV": 0.2, "interface_dipole_eV": 0.2}, "definitions": {"electron_barrier_eV": "The substrate's conduction edge less the Fermi level.", "hole_barrier_eV": "The Fermi level less the substrate's valence edge.", "work_of_separation_J_per_m2": "The energy to part the interface into two relaxed slabs, with the film still strained.", "shortest_distance_across_A": "The shortest distance between an atom of the substrate and one of the film.", "interface_dipole_eV": "How far joining raises the film's levels against the substrate's, from where a common vacuum level puts them.", "standard_errors": "Rough allowances for tied endings, a field in a slab, charge in r²SCAN's bands or a semimetal's gap on the k-mesh. They aren't statistical, and leave out the method's own error."}, "search": ["the learned potential PET-MAD, with D3's dispersion, relaxed 32 placings, and has a work of separation of 0.58 J/m² for this one", "InSe ends, before relaxing and in one cell of its face, in Se, In at 1.3 Å", "Cu₃Ge ends, before relaxing and in one cell of its face, in Cu₃Ge, Cu₃Ge at 2.1 Å"], "other_endings": [], "bonding": "shortest distance across 2.57 Å (Cu–Se, the film's atom first); contacts within 1.17 times their covalent radii and 0.7 Å of both atoms' shortest: Cu–Se 7.1 per nm² at 2.57–2.79 Å", "structure": {"cell_A": [[-2.011, 10.449, 0.0], [-8.044, -6.966, 0.0], [0.0, 0.0, 50.4]], "symbols": "Se In In Se Se In In Se Se In In Se Se In In Se Se In In Se Se In In Se Se In In Se Se In In Se Se In In Se Se In In Se Se In In Se Se In In Se Se In In Se Se In In Se Se In In Se Se In In Se Se In In Se Se In In Se Se In In Se Se In In Se Se In In Se Cu Cu Cu Ge Cu Cu Cu Ge Cu Cu Cu Ge Cu Cu Cu Ge Cu Cu Cu Ge Cu Cu Cu Ge Cu Cu Cu Ge Cu Cu Cu Ge Cu Cu Cu Ge Cu Cu Cu Ge Cu Cu Cu Ge Cu Cu Cu Ge Cu Cu Cu Ge Cu Cu Cu Ge Cu Cu Cu Ge Cu Cu Cu Ge Cu Cu Cu Ge Cu Cu Cu Ge Cu Cu Cu Ge Cu Cu Cu Ge Cu Cu Cu Ge Cu Cu Cu Ge Cu Cu Cu Ge Cu Cu Cu Ge", "substrate_atoms": 84, "positions_from_the_learned_potential_A": [[-4.02, 0.01, 7.63], [-6.03, -1.15, 8.9], [-6.03, -1.16, 11.7], [-4.02, 6.97, 12.97], [-6.03, -1.16, 16.07], [-4.02, -2.32, 17.34], [-4.02, -2.32, 20.13], [-6.03, -1.16, 21.4], [-4.02, -2.32, 24.51], [-6.04, -3.49, 25.73], [-7.95, 0.06, 28.58], [-4.08, -2.44, 29.86], [-6.03, 3.49, 7.63], [-8.04, 2.33, 8.9], [-8.04, 2.32, 11.7], [-4.02, 0.0, 12.97], [-8.04, 2.32, 16.07], [-6.03, 1.16, 17.34], [-6.03, 1.16, 20.13], [-8.04, 2.32, 21.4], [-6.03, 1.16, 24.51], [-8.04, 0.0, 25.77], [-0.03, -0.01, 28.55], [-5.91, 1.24, 29.89], [-2.01, 3.49, 7.63], [-4.02, 2.33, 8.9], [-4.02, 2.32, 11.7], [-0.0, 0.0, 12.97], [-4.02, 2.32, 16.07], [-2.01, 1.16, 17.34], [-2.01, 1.16, 20.13], [-4.02, 2.32, 21.4], [-2.01, 1.16, 24.51], [-4.03, -0.0, 25.76], [-5.98, 3.56, 28.6], [-2.05, 1.12, 29.88], [-4.02, 6.97, 7.63], [-6.03, 5.81, 8.9], [-6.03, 5.81, 11.7], [-2.01, 3.48, 12.97], [-6.03, 5.81, 16.07], [-4.02, 4.64, 17.34], [-4.02, 4.64, 20.13], [-6.03, 5.81, 21.4], [-4.02, 4.64, 24.51], [-6.04, 3.49, 25.78], [-6.05, -3.54, 28.5], [-3.9, 4.61, 29.94], [-6.03, -3.48, 7.63], [-8.04, -4.64, 8.9], [-8.04, -4.64, 11.7], [-6.03, 3.48, 12.97], [-8.04, -4.64, 16.07], [-8.04, 4.64, 17.34], [-8.04, 4.64, 20.13], [-8.04, -4.64, 21.4], [-8.04, 4.64, 24.51], [-0.01, 0.0, 25.75], [-1.93, 3.46, 28.58], [-8.12, 4.63, 29.9], [-8.04, 0.01, 7.63], [-2.01, 5.81, 8.9], [-2.01, 5.81, 11.7], [-6.03, -3.48, 12.97], [-2.01, 5.81, 16.07], [-8.04, -2.32, 17.34], [-8.04, -2.32, 20.13], [-2.01, 5.81, 21.4], [-8.04, -2.32, 24.51], [-2.01, 3.48, 25.77], [-4.0, 6.93, 28.59], [-7.94, -2.27, 29.86], [-8.04, -6.96, 7.63], [-2.01, -1.15, 8.9], [-2.01, -1.16, 11.7], [-8.04, 0.0, 12.97], [-2.01, -1.16, 16.07], [-2.01, 8.13, 17.34], [-2.01, 8.13, 20.13], [-2.01, -1.16, 21.4], [-2.01, 8.13, 24.51], [-4.02, 6.96, 25.77], [-4.01, -0.07, 28.56], [-1.99, 8.12, 29.86], [-8.58, -2.59, 42.61], [-4.08, -1.72, 42.61], [-6.53, -0.87, 42.61], [-6.05, -3.44, 42.77], [-5.04, -0.51, 40.58], [-4.6, -3.17, 40.6], [-7.04, -2.32, 40.6], [-7.59, 0.25, 40.64], [-8.59, -2.62, 38.59], [-4.04, -1.75, 38.58], [-6.57, -0.87, 38.58], [-6.05, -3.43, 38.55], [-5.04, -0.55, 36.51], [-4.57, -3.16, 36.54], [-7.05, -2.3, 36.54], [-7.57, 0.27, 36.56], [-8.56, -2.63, 34.55], [-4.01, -1.79, 34.51], [-6.61, -0.88, 34.51], [-6.05, -3.43, 34.4], [-5.05, -0.57, 32.55], [-4.52, -3.16, 32.38], [-7.1, -2.27, 32.39], [-7.62, 0.29, 32.53], [-2.04, 0.02, 42.61], [-7.6, 4.37, 42.61], [-8.04, -5.22, 42.61], [-9.57, 2.65, 42.77], [-6.54, -4.86, 40.58], [-8.11, 2.93, 40.6], [-0.5, 0.29, 40.6], [-1.05, 2.87, 40.64], [-2.05, -0.01, 38.59], [-7.56, 4.34, 38.58], [-8.08, -5.22, 38.58], [-9.57, 2.66, 38.55], [-6.56, -4.9, 36.54], [-8.07, 2.93, 36.53], [-0.52, 0.33, 36.54], [-1.05, 2.88, 36.56], [-2.07, 0.0, 34.56], [-7.57, 4.38, 34.52], [-8.07, -5.2, 34.53], [-9.58, 2.64, 34.49], [-6.59, -4.95, 32.39], [-8.06, 2.89, 32.55], [-0.54, 0.31, 32.55], [-1.02, 2.92, 32.52], [-7.07, 1.76, 42.61], [-2.57, 2.63, 42.61], [-5.03, 3.49, 42.61], [-4.55, 0.91, 42.77], [-3.53, 3.84, 40.58], [-3.09, 1.18, 40.6], [-5.53, 2.03, 40.6], [-6.08, 4.61, 40.64], [-7.08, 1.74, 38.59], [-2.54, 2.6, 38.58], [-5.07, 3.49, 38.58], [-4.55, 0.92, 38.55], [-3.54, 3.8, 36.54], [-3.05, 1.2, 36.55], [-5.54, 2.07, 36.54], [-6.07, 4.62, 36.55], [-7.03, 1.71, 34.54], [-2.52, 2.6, 34.5], [-5.06, 3.49, 34.49], [-4.53, 0.94, 34.46], [-3.52, 3.79, 32.4], [-3.01, 1.17, 32.42], [-5.57, 2.06, 32.39], [-6.09, 4.65, 32.52], [-5.56, 6.11, 42.61], [-9.11, 0.02, 42.61], [-3.52, 7.84, 42.61], [-3.04, 5.27, 42.77], [-2.02, 8.2, 40.58], [-1.58, 5.54, 40.6], [-4.02, 6.39, 40.6], [-2.56, -1.49, 40.64], [-5.57, 6.09, 38.59], [-9.07, -0.01, 38.58], [-3.56, 7.84, 38.58], [-3.04, 5.28, 38.55], [-2.03, 8.16, 36.57], [-1.54, 5.55, 36.54], [-4.04, 6.42, 36.54], [-2.56, -1.47, 36.56], [-5.58, 6.08, 34.54], [-9.09, 0.04, 34.55], [-3.52, 7.87, 34.53], [-3.06, 5.24, 34.51], [-2.05, 8.13, 32.37], [-1.54, 5.54, 32.58], [-4.06, 6.42, 32.55], [-2.52, -1.44, 32.52]], "relaxed_positions_A": [[-4.02, 0.01, 7.63], [-6.03, -1.15, 8.9], [-6.03, -1.16, 11.7], [-4.02, 6.97, 12.97], [-6.03, -1.16, 16.07], [-4.02, -2.32, 17.34], [-4.02, -2.32, 20.13], [-6.03, -1.16, 21.4], [-4.02, -2.32, 24.51], [-6.03, -3.49, 25.73], [-7.99, 0.06, 28.58], [-4.1, -2.42, 29.84], [-6.03, 3.49, 7.63], [-8.04, 2.33, 8.9], [-8.04, 2.32, 11.7], [-4.02, 0.0, 12.97], [-8.04, 2.32, 16.07], [-6.03, 1.16, 17.34], [-6.03, 1.16, 20.13], [-8.04, 2.32, 21.4], [-6.03, 1.16, 24.51], [-8.04, 0.01, 25.78], [-0.05, -0.02, 28.54], [-5.95, 1.25, 29.86], [-2.01, 3.49, 7.63], [-4.02, 2.33, 8.9], [-4.02, 2.32, 11.7], [0.0, 0.0, 12.97], [-4.02, 2.32, 16.07], [-2.01, 1.16, 17.34], [-2.01, 1.16, 20.13], [-4.02, 2.32, 21.4], [-2.01, 1.16, 24.51], [-4.02, -0.01, 25.76], [-6.01, 3.57, 28.58], [-2.08, 1.13, 29.84], [-4.02, 6.97, 7.63], [-6.03, 5.81, 8.9], [-6.03, 5.81, 11.7], [-2.01, 3.48, 12.97], [-6.03, 5.81, 16.07], [-4.02, 4.64, 17.34], [-4.02, 4.64, 20.13], [-6.03, 5.81, 21.4], [-4.02, 4.64, 24.51], [-6.03, 3.49, 25.78], [-6.07, -3.55, 28.48], [-3.93, 4.63, 29.92], [-6.03, -3.48, 7.63], [-8.04, -4.64, 8.9], [-8.04, -4.64, 11.7], [-6.03, 3.48, 12.97], [-8.04, -4.64, 16.07], [-8.04, 4.64, 17.34], [-8.04, 4.64, 20.13], [-8.04, -4.64, 21.4], [-8.04, 4.64, 24.51], [-0.0, -0.0, 25.76], [-1.97, 3.47, 28.56], [-8.14, 4.63, 29.87], [-8.04, 0.01, 7.63], [-2.01, 5.81, 8.9], [-2.01, 5.81, 11.7], [-6.03, -3.48, 12.97], [-2.01, 5.81, 16.07], [-8.04, -2.32, 17.34], [-8.04, -2.32, 20.13], [-2.01, 5.81, 21.4], [-8.04, -2.32, 24.51], [-2.01, 3.48, 25.77], [-4.02, 6.94, 28.57], [-7.97, -2.29, 29.82], [-8.04, -6.96, 7.63], [-2.01, -1.15, 8.9], [-2.01, -1.16, 11.7], [-8.04, 0.0, 12.97], [-2.01, -1.16, 16.07], [-2.01, 8.13, 17.34], [-2.01, 8.13, 20.13], [-2.01, -1.16, 21.4], [-2.01, 8.13, 24.51], [-4.02, 6.96, 25.77], [-4.05, -0.06, 28.54], [-2.01, 8.12, 29.87], [-8.57, -2.59, 42.69], [-4.07, -1.72, 42.69], [-6.53, -0.86, 42.69], [-6.05, -3.44, 42.85], [-5.03, -0.51, 40.66], [-4.59, -3.17, 40.68], [-7.03, -2.32, 40.69], [-7.58, 0.26, 40.72], [-8.58, -2.62, 38.67], [-4.04, -1.75, 38.66], [-6.57, -0.87, 38.67], [-6.05, -3.43, 38.64], [-5.05, -0.58, 36.57], [-4.56, -3.16, 36.61], [-7.05, -2.3, 36.62], [-7.57, 0.29, 36.63], [-8.57, -2.63, 34.6], [-4.0, -1.8, 34.55], [-6.63, -0.89, 34.58], [-6.04, -3.43, 34.46], [-5.07, -0.57, 32.63], [-4.52, -3.16, 32.42], [-7.1, -2.27, 32.44], [-7.62, 0.27, 32.53], [-2.04, 0.02, 42.69], [-7.59, 4.38, 42.69], [-8.04, -5.22, 42.69], [-9.57, 2.66, 42.85], [-6.54, -4.86, 40.66], [-8.11, 2.93, 40.68], [-0.5, 0.29, 40.69], [-1.05, 2.87, 40.72], [-2.05, -0.0, 38.67], [-7.56, 4.35, 38.66], [-8.08, -5.22, 38.67], [-9.57, 2.67, 38.64], [-6.56, -4.93, 36.61], [-8.07, 2.94, 36.6], [-0.51, 0.32, 36.62], [-1.03, 2.91, 36.63], [-2.07, 0.01, 34.62], [-7.57, 4.37, 34.58], [-8.08, -5.2, 34.6], [-9.58, 2.62, 34.54], [-6.59, -4.95, 32.48], [-8.05, 2.89, 32.59], [-0.53, 0.32, 32.61], [-1.01, 2.91, 32.53], [-7.07, 1.76, 42.69], [-2.57, 2.64, 42.69], [-5.02, 3.49, 42.69], [-4.54, 0.92, 42.85], [-3.52, 3.85, 40.66], [-3.08, 1.19, 40.68], [-5.52, 2.04, 40.69], [-6.08, 4.61, 40.72], [-7.08, 1.74, 38.67], [-2.53, 2.61, 38.66], [-5.06, 3.49, 38.67], [-4.54, 0.93, 38.64], [-3.55, 3.77, 36.6], [-3.05, 1.2, 36.62], [-5.54, 2.06, 36.61], [-6.07, 4.65, 36.63], [-7.03, 1.71, 34.58], [-2.51, 2.59, 34.55], [-5.08, 3.49, 34.54], [-4.53, 0.96, 34.5], [-3.52, 3.78, 32.48], [-3.0, 1.17, 32.46], [-5.58, 2.07, 32.43], [-6.08, 4.66, 32.52], [-5.56, 6.12, 42.69], [-9.1, 0.02, 42.69], [-3.51, 7.85, 42.69], [-3.03, 5.27, 42.85], [-2.01, 8.2, 40.66], [-1.57, 5.54, 40.68], [-4.02, 6.39, 40.69], [-2.56, -1.48, 40.72], [-5.57, 6.09, 38.67], [-9.07, -0.01, 38.66], [-3.55, 7.84, 38.67], [-3.03, 5.28, 38.64], [-2.04, 8.14, 36.64], [-1.54, 5.55, 36.61], [-4.04, 6.42, 36.61], [-2.55, -1.44, 36.64], [-5.57, 6.08, 34.6], [-9.09, 0.03, 34.6], [-3.53, 7.87, 34.59], [-3.06, 5.24, 34.54], [-2.05, 8.12, 32.44], [-1.53, 5.54, 32.61], [-4.07, 6.44, 32.6], [-2.5, -1.41, 32.52]], "largest_force_eV_per_A": 0.027}, "notes_on_the_results": {"warnings": ["The Fermi level has reached r²SCAN's own conduction band, whose carriers hold it back, so the barriers are less sure. The edges are read just behind the relaxed atoms.", "A negative barrier's size isn't reliable, since the edges were corrected after the charge had settled, and the k-mesh misses the band's extremum. It means that there is little or no barrier, and that the other is about the gap."]}, "run_times": ["structure search with the learned potential PET-MAD and D3 (180 atoms): 173 s on 16 vCPUs (Intel Xeon).", "r²SCAN+rVV10 potentials and edges of a bulk crystal in our DFT code (4 atoms): 8 s on 16 vCPUs (Intel Xeon).", "HSE06 band edges of a bulk crystal in our DFT code (4 atoms): 13 s on 16 vCPUs (AMD EPYC).", "r²SCAN+rVV10 relaxation of a slab in our DFT code, 3 runs (84 to 180 atoms): 67 to 745 s each on 16 vCPUs (Intel Xeon).", "r²SCAN+rVV10 single point of a slab in our DFT code (180 atoms): 474 s on 60 vCPUs (Intel Xeon).", "r²SCAN+rVV10 single point of a slab in our DFT code, 2 runs (84 to 96 atoms): 167 to 234 s each on 16 vCPUs (Intel Xeon)."]}